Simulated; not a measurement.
{"material": "Cmcm TiSi₂(001) on C2/m HgCdO₂(11-1)", "family": "metals on semiconductors and insulators", "design": {"substrate": "HgCdO2", "film": "TiSi2 Cmcm", "fit": 1}, "method": "One abrupt interface between two stoichiometric slabs in vacuum, at 0 K, with the film strained to the substrate. Indices are on the axes of each space group's standard setting. Each crystal was relaxed beforehand in r²SCAN+rVV10 in VASP. The learned potential PET-MAD ranked its faces and endings, and with D3 chose the arrangement, and but for magnetic metals and some other magnets set the film's thinning and inner displacements and each slab's far face, which DFT holds as they are. r²SCAN+rVV10 in our DFT code (PAW, 480 eV, dipole correction) relaxed up to 6 Å on each side of the interface, and the same atoms of each slab alone, for up to three pairs of endings. The values are those of the pair with the highest work of separation less the cost of its two cuts, which is the potential's less what the bare slabs gain in DFT. Band edges are those of the unstrained bulk crystals in HSE06, plus any spin–orbit shift from r²SCAN in VASP, lined up by the atoms' potentials in each slab's middle, and followed to the interface along any field there.", "check_against_measurements": {"summary": "The barriers were compared with published measurements on 249 pairs, whatever face was measured and with a pair's two barriers related by its measured gap, and were 0.45 eV off for electrons and 0.53 for holes (root mean square), with the largest misses on wide gaps. Their differences between two substrates under one metal beat predicting none, though for electrons only narrowly without the gaps of over 5 eV, but those between two metals on one substrate didn't: they were 0.44 eV off against 0.38, though 70% of those measured at 0.2 eV or more had the right sign. The works were compared with those of 62 pairs, mostly from liquid drops on ceramics or glass and then raised by 28% (the median by which the solid metals' calculated surface energies exceed their liquids' measured surface tensions), and were 0.76 J/m² too high on average, most of all on nitrides, SiC and diamond, and their differences were worse than predicting none (1.04 against 0.54 J/m²). The dipole is unchecked. Where two metals' barriers were calculated to differ by 0.65 eV or more, the measured difference was typically a third of that, so a ranking of metals is the calculation's, and may not hold in real contacts. The 25 electron barriers that were calculated at 0.6 eV or less, with 1.5 eV or more for holes, were 0.5 eV too low on average. About a fifth of the library was added after this comparison: most of its magnets, ordered alloys and semimetals, every crystal of over 24 atoms, and those with Pr, Nd or a noble gas. Eleven electron barriers with those metals, seven of them Cr's, were then 0.77 eV off, or 0.43 without Cr on BN, which was 2.2 eV too low. Three more were stopped unfinished.", "properties": {"electron barrier": {"bar": "missed, with an error in a change of substrate of 0.63 eV, against a bar of 0.40 and 1.31 for predicting no change", "least_change_taken_as_resolved": "0.65 eV"}, "hole barrier": {"bar": "missed, with an error in a change of substrate of 0.80 eV, against a bar of 0.40 and 1.71 for predicting no change", "least_change_taken_as_resolved": "0.8 eV"}}, "failed": {"a barrier's change between two metals on one substrate": "an error of 0.44 eV, against a bar of 0.40 and 0.38 for predicting no change", "work of separation": "an error in a change of 1.04 J/m², against a bar of 0.45 and 0.54 for predicting no change"}}, "known_limit": "Against measurements of liquid metals on crystals with a gap, this method's works of separation did worse than predicting no change. They are those of ideal, clean faces, and can be many times the measured ones, above all on diamond, SiC and nitrides. Our DFT code often warns that a k-mesh, which is shifted off Γ, lacks the crystal's symmetry. For 107 bulk crystals with that warning, the HSE06 gaps were within 0.1 eV of VASP's. Its effect on the slabs is untested.", "warnings": ["Nothing tests how far the two crystals would react in time, or whether this interface could be grown. Other faces, endings or oxygen contents can give very different values."], "caution": "Some of these results are doubtful; see the notes after them.", "substrate": {"formula": "HgCdO2", "space_group": "C2/m", "lattice_lengths_A": [6.019, 3.463, 6.466], "face": "(11-1)", "cells_in_the_ending": 1, "outer_planes_before_relaxing": "O, HgCd at 0.6 Å, O at 1.1 Å, O at 2.8 Å", "on_the_relaxed_bare_face": "each element's outermost atom lies at a depth of 0.0 Å for O, 0.4 Å for Hg and 0.5 Å for Cd", "hse06_gap_eV": 1.85, "r2scan_rvv10_gap_without_spin_orbit_coupling_eV": 0.79, "spin_orbit_coupling_included": true, "bare_ionisation_energy_eV": 6.23, "bare_electron_affinity_eV": 4.38}, "film": {"formula": "TiSi2", "space_group": "Cmcm", "lattice_lengths_A": [3.522, 13.501, 3.563], "face": "(001)", "cells_in_the_ending": 1, "outer_planes_before_relaxing": "TiSi₂, TiSi₂ at 1.8 Å", "on_the_relaxed_bare_face": "each element's outermost atom lies at a depth of 0.0 Å for Si and 0.2 Å for Ti", "note": "The lattice lengths are the unstrained crystal's, and the bare levels the strained film's.", "bare_work_function_eV": 4.49}, "fit": "2 cells of TiSi₂(001) on 2 of HgCdO₂(11-1), with [100] along [1-10], in 46.1 Å² and 106 atoms; the film is strained by +1.0% and −4.1% in the plane and +0.9% along its normal", "values": {"electron_barrier_eV": 0.41, "hole_barrier_eV": 1.44, "work_of_separation_J_per_m2": 2.21, "shortest_distance_across_A": 1.64, "interface_dipole_eV": -0.31}, "standard_errors": {"electron_barrier_eV": 0.2, "hole_barrier_eV": 0.2, "interface_dipole_eV": 0.2}, "definitions": {"electron_barrier_eV": "The substrate's conduction edge less the Fermi level.", "hole_barrier_eV": "The Fermi level less the substrate's valence edge.", "work_of_separation_J_per_m2": "The energy to part the interface into two relaxed slabs, with the film still strained.", "shortest_distance_across_A": "The shortest distance between an atom of the substrate and one of the film.", "interface_dipole_eV": "How far joining raises the film's levels against the substrate's, from where a common vacuum level puts them.", "standard_errors": "Rough allowances for tied endings, a field in a slab, charge in r²SCAN's bands or a semimetal's gap on the k-mesh. They aren't statistical, and leave out the method's own error."}, "search": ["the learned potential PET-MAD, with D3's dispersion, relaxed 32 placings, and has a work of separation of 2.46 J/m² for this one", "HgCdO₂ ends, before relaxing and in one cell of its face, in O, HgCd at 0.6 Å, O at 1.1 Å, O at 2.8 Å", "TiSi₂ ends, before relaxing and in one cell of its face, in TiSi₂, TiSi₂ at 1.8 Å"], "other_endings": [], "bonding": "shortest distance across 1.64 Å (Si–O, the film's atom first); contacts within 1.17 times their covalent radii and 0.7 Å of both atoms' shortest: Si–O 4.3 per nm² at 1.64–1.66 Å, Ti–O 6.5 per nm² at 2.15–2.32 Å, Ti–Hg 4.3 per nm² at 2.84–2.87 Å", "structure": {"cell_A": [[3.472, 0.0, 0.0], [-0.69, 13.27, 0.0], [0.0, 0.0, 48.0]], "symbols": "O Hg Cd O O Hg Cd O O Hg Cd O O Hg Cd O O Hg Cd O O Hg Cd O O Hg Cd O O Hg Cd O O Hg Cd O O Hg Cd O O Hg Cd O O Hg Cd O O Hg Cd O O Hg Cd O O Hg Cd O O Hg Cd O Ti Si Si Ti Si Si Ti Si Si Ti Si Si Ti Si Si Ti Si Si Ti Si Si Ti Si Si Ti Si Si Ti Si Si Ti Si Si Ti Si Si Ti Si Si Ti Si Si", "substrate_atoms": 64, "positions_from_the_learned_potential_A": [[1.84, 5.25, 7.12], [2.04, 0.54, 7.49], [0.12, 3.95, 7.62], [1.88, 2.47, 7.92], [0.13, 4.14, 9.89], [-0.05, 6.04, 10.36], [1.86, 2.71, 10.29], [0.12, 1.31, 10.83], [1.86, 3.07, 12.56], [1.69, 4.97, 13.12], [0.13, 1.65, 13.12], [1.87, 0.24, 13.69], [0.14, 2.07, 15.39], [-0.03, 3.97, 15.96], [1.87, 0.66, 15.96], [-0.21, 5.88, 16.52], [1.88, 1.08, 18.23], [1.71, 2.98, 18.79], [-0.2, 6.3, 18.79], [1.54, 4.88, 19.35], [0.15, 0.08, 21.06], [-0.02, 1.99, 21.62], [1.55, 5.3, 21.62], [-0.19, 3.89, 22.19], [1.45, 5.67, 23.92], [1.72, 0.89, 24.43], [3.18, 4.28, 24.44], [1.44, 2.78, 24.93], [3.09, 4.57, 26.73], [0.68, 0.17, 27.48], [1.34, 3.3, 27.08], [2.42, 2.67, 29.1], [1.5, 11.88, 7.12], [1.69, 7.18, 7.49], [-0.22, 10.59, 7.62], [1.53, 9.11, 7.92], [-0.22, 10.78, 9.89], [-0.39, 12.68, 10.36], [1.52, 9.35, 10.29], [-0.22, 7.94, 10.83], [1.52, 9.7, 12.56], [1.35, 11.6, 13.12], [-0.22, 8.29, 13.12], [1.52, 6.87, 13.69], [-0.21, 8.71, 15.39], [-0.38, 10.61, 15.96], [1.53, 7.29, 15.96], [-0.55, 12.51, 16.52], [1.54, 7.71, 18.23], [1.37, 9.62, 18.79], [-0.54, 12.93, 18.79], [1.19, 11.52, 19.35], [-0.19, 6.72, 21.06], [-0.36, 8.62, 21.62], [1.2, 11.94, 21.62], [-0.53, 10.52, 22.19], [1.31, 12.3, 23.9], [1.39, 7.54, 24.52], [-0.43, 10.91, 24.41], [1.31, 9.45, 25.03], [-0.35, 11.39, 26.68], [2.53, 6.61, 27.52], [1.4, 10.18, 27.1], [0.51, 9.32, 29.08], [2.23, 8.08, 40.7], [1.93, 12.72, 40.88], [0.45, 10.1, 40.75], [0.3, 12.02, 38.96], [0.52, 7.5, 38.97], [2.15, 10.03, 39.01], [2.23, 8.09, 37.17], [2.02, 12.57, 37.18], [0.41, 10.06, 37.19], [0.31, 12.0, 35.42], [0.52, 7.51, 35.42], [2.13, 10.02, 35.42], [2.23, 8.08, 33.65], [2.02, 12.6, 33.66], [0.39, 10.05, 33.63], [0.3, 12.03, 31.97], [0.52, 7.48, 31.79], [2.1, 10.01, 31.83], [2.24, 8.08, 29.96], [1.98, 12.52, 29.88], [0.17, 10.65, 30.0], [0.84, 1.44, 40.7], [0.54, 6.08, 40.88], [2.54, 3.46, 40.75], [2.38, 5.38, 38.96], [2.6, 0.86, 38.97], [0.76, 3.4, 39.01], [0.84, 1.46, 37.17], [0.63, 5.93, 37.18], [2.49, 3.42, 37.19], [2.39, 5.36, 35.42], [2.6, 0.88, 35.42], [0.74, 3.39, 35.42], [0.85, 1.45, 33.64], [0.62, 5.97, 33.65], [2.52, 3.41, 33.64], [2.36, 5.41, 31.95], [2.62, 0.81, 31.78], [0.81, 3.35, 31.88], [0.87, 1.47, 29.98], [0.64, 5.97, 29.9], [2.88, 3.92, 30.07]], "relaxed_positions_A": [[1.84, 5.25, 7.12], [2.04, 0.54, 7.49], [0.12, 3.95, 7.62], [1.88, 2.47, 7.92], [0.13, 4.14, 9.89], [-0.05, 6.04, 10.36], [1.86, 2.71, 10.29], [0.12, 1.31, 10.83], [1.86, 3.07, 12.56], [1.69, 4.97, 13.12], [0.13, 1.65, 13.12], [1.87, 0.24, 13.69], [0.14, 2.07, 15.39], [-0.03, 3.97, 15.96], [1.87, 0.66, 15.96], [-0.21, 5.88, 16.52], [1.88, 1.08, 18.23], [1.71, 2.98, 18.79], [-0.2, 6.3, 18.79], [1.54, 4.88, 19.35], [0.15, 0.08, 21.06], [-0.02, 1.99, 21.62], [1.55, 5.3, 21.62], [-0.19, 3.89, 22.19], [1.44, 5.69, 23.9], [1.72, 0.91, 24.41], [3.17, 4.3, 24.44], [1.42, 2.8, 24.89], [3.06, 4.58, 26.72], [0.67, 0.25, 27.46], [1.3, 3.29, 27.05], [2.4, 2.73, 29.09], [1.5, 11.88, 7.12], [1.69, 7.18, 7.49], [-0.22, 10.59, 7.62], [1.53, 9.11, 7.92], [-0.22, 10.78, 9.89], [-0.39, 12.68, 10.36], [1.52, 9.35, 10.29], [-0.22, 7.94, 10.83], [1.52, 9.7, 12.56], [1.35, 11.6, 13.12], [-0.22, 8.29, 13.12], [1.52, 6.87, 13.69], [-0.21, 8.71, 15.39], [-0.38, 10.61, 15.96], [1.53, 7.29, 15.96], [-0.55, 12.51, 16.52], [1.54, 7.71, 18.23], [1.37, 9.62, 18.79], [-0.54, 12.93, 18.79], [1.19, 11.52, 19.35], [-0.19, 6.72, 21.06], [-0.36, 8.62, 21.62], [1.2, 11.94, 21.62], [-0.53, 10.52, 22.19], [1.32, 12.3, 23.87], [1.4, 7.56, 24.51], [-0.41, 10.93, 24.42], [1.33, 9.47, 25.02], [-0.32, 11.42, 26.68], [2.54, 6.66, 27.51], [1.43, 10.2, 27.1], [0.51, 9.35, 29.07], [2.24, 8.15, 40.78], [1.95, 12.79, 40.96], [0.47, 10.17, 40.82], [0.31, 12.09, 39.04], [0.53, 7.57, 39.05], [2.16, 10.1, 39.09], [2.25, 8.16, 37.25], [2.03, 12.64, 37.26], [0.43, 10.13, 37.26], [0.32, 12.07, 35.49], [0.53, 7.58, 35.49], [2.15, 10.09, 35.49], [2.25, 8.14, 33.69], [2.03, 12.68, 33.71], [0.41, 10.12, 33.66], [0.32, 12.11, 31.97], [0.55, 7.53, 31.8], [2.11, 10.07, 31.84], [2.27, 8.14, 29.96], [2.02, 12.57, 29.93], [0.15, 10.67, 30.01], [0.85, 1.51, 40.78], [0.56, 6.15, 40.96], [2.55, 3.53, 40.82], [2.39, 5.45, 39.04], [2.61, 0.93, 39.05], [0.77, 3.47, 39.09], [0.86, 1.53, 37.25], [0.64, 6.0, 37.26], [2.51, 3.5, 37.26], [2.4, 5.43, 35.49], [2.62, 0.95, 35.49], [0.75, 3.46, 35.49], [0.87, 1.51, 33.7], [0.62, 6.05, 33.7], [2.53, 3.48, 33.68], [2.37, 5.49, 31.97], [2.64, 0.88, 31.8], [0.81, 3.42, 31.89], [0.87, 1.52, 30.0], [0.66, 6.01, 29.94], [2.83, 3.96, 30.09]], "largest_force_eV_per_A": 0.041}, "notes_on_the_results": {"warnings": ["The Fermi level has reached r²SCAN's own conduction band, whose carriers hold it back, so the barriers are less sure. The edges are read just behind the relaxed atoms.", "The joined cell has rearranged, moving an atom of Hg in HgCdO₂ by 4.1 Å, and another search could end elsewhere.", "The crystals have begun to react or mix, and the values include that. These atoms have lost at least half of their shortest bonds to their own crystal, and are bonded to the other: 2 Hg of HgCdO₂ (from O to Ti) and 2 O of HgCdO₂ (from Hg to Si)."]}, "run_times": ["structure search with the learned potential PET-MAD and D3 (106 atoms): 327 s on 16 vCPUs (AMD EPYC).", "r²SCAN+rVV10 potentials and edges of a bulk crystal in our DFT code (4 atoms): 4 s on 16 vCPUs (AMD EPYC).", "HSE06 band edges of a bulk crystal in our DFT code (4 atoms): 6 s on 16 vCPUs (AMD EPYC).", "r²SCAN+rVV10 relaxation of a slab in our DFT code, 3 runs (42 to 106 atoms): 50 to 496 s each on 16 vCPUs (AMD EPYC, Intel Xeon).", "r²SCAN+rVV10 single point of a slab in our DFT code, 3 runs (42 to 106 atoms): 54 to 783 s each on 16 vCPUs (Intel Xeon)."]}